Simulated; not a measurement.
{"series": "Paramagnetic pairs with an interstitial O in hexagonal La₂O₃, at the charge +2", "what_changes": "its partner (a small v is a vacancy)", "about": "These values are gathered from the members' own records, and the series may have further members that aren't given here. A pair of members is compared in the methods that have both. The methods disagree on it if two put it in opposite orders, each by more than any stated margin, and it's otherwise too close to tell if one is within that margin. Signs are counted likewise. A percentage is null where the mean size is within the margin. Agreement between methods doesn't show that they're right.", "quantities": [{"quantity": "the principal hyperfine coupling of ¹³⁹La, for the shell and along the axis where it's largest in HSE06, in MHz", "methods_and_checks": ["These are calculated by DFT in VASP, in HSE06, a dielectric-dependent PBE0, r²SCAN and PBEsol, all at HSE06's static structure, with no spin–orbit coupling. Even in the hybrids, a small isotropic part can be off by tens of per cent or more for that reason, as each record's tests on radicals show. Each cell has one k-point. For the same spin density a coupling goes as 1/S. Against measured couplings, HSE06's median error in size was 7% for nuclei other than transition-metal guests' own, which passed our check, and 39% for those, which missed it: d³ and d⁵ ions were too small, and the d⁷ and d⁸ ions of Co, Ni and Cu too large."], "members": [{"member": "Ge_La, S = 1/2", "HSE06": 29.3, "DD-PBE0": 29.4, "r²SCAN": 33.2, "PBEsol": 26.5}, {"member": "Hf_La, S = 1/2", "HSE06": 48.9, "DD-PBE0": 47.8, "r²SCAN": 55.8, "PBEsol": 35.2}, {"member": "Si_La, S = 1/2", "HSE06": 45.4, "DD-PBE0": 45.6, "r²SCAN": 51.7, "PBEsol": 43.6}, {"member": "Zr_La, S = 1/2", "note": "a small coupling of Zr is rough", "HSE06": -18.1, "DD-PBE0": -17.2, "r²SCAN": -14.6, "PBEsol": -9.15}], "agreement": {"margin": 1.0, "all methods": {"on_each_member's_sign": {"agree": 4, "disagree": 0}, "on_each_pair's_order": {"agree": 5, "disagree": 1}}, "DD-PBE0 against HSE06": {"on_each_member's_sign": {"agree": 4, "disagree": 0}, "on_each_pair's_order": {"agree": 6, "disagree": 0}, "mean_difference": 0.025, "mean_absolute_difference_as_percent_of_the_mean_size": 1.6, "mean_absolute_difference_in_changes_between_members_as_percent_of_their_mean_size": 2.8}, "r²SCAN against HSE06": {"on_each_member's_sign": {"agree": 4, "disagree": 0}, "on_each_pair's_order": {"agree": 6, "disagree": 0}, "mean_difference": 5.15, "mean_absolute_difference_as_percent_of_the_mean_size": 14.5, "mean_absolute_difference_in_changes_between_members_as_percent_of_their_mean_size": 5.8}, "PBEsol against HSE06": {"on_each_member's_sign": {"agree": 4, "disagree": 0}, "on_each_pair's_order": {"agree": 5, "disagree": 1}, "mean_difference": -2.34, "mean_absolute_difference_as_percent_of_the_mean_size": 19.2, "mean_absolute_difference_in_changes_between_members_as_percent_of_their_mean_size": 31.8}}}, {"quantity": "the principal hyperfine coupling of ¹⁷O, for the shell and along the axis where it's largest in HSE06, in MHz", "methods_and_checks": ["These are calculated by DFT in VASP, in HSE06, a dielectric-dependent PBE0, r²SCAN and PBEsol, all at HSE06's static structure, with no spin–orbit coupling. Even in the hybrids, a small isotropic part can be off by tens of per cent or more for that reason, as each record's tests on radicals show. Each cell has one k-point. For the same spin density a coupling goes as 1/S. Against measured couplings, HSE06's median error in size was 7% for nuclei other than transition-metal guests' own, which passed our check, and 39% for those, which missed it: d³ and d⁵ ions were too small, and the d⁷ and d⁸ ions of Co, Ni and Cu too large."], "members": [{"member": "Ge_La, S = 1/2", "HSE06": -235.0, "DD-PBE0": -230.0, "r²SCAN": -247.0, "PBEsol": -176.0}, {"member": "Hf_La, S = 1/2", "HSE06": -274.0, "DD-PBE0": -269.0, "r²SCAN": -293.0, "PBEsol": -199.0}, {"member": "Si_La, S = 1/2", "HSE06": -243.0, "DD-PBE0": -238.0, "r²SCAN": -257.0, "PBEsol": -184.0}, {"member": "Zr_La, S = 1/2", "note": "a small coupling of Zr is rough", "HSE06": -222.0, "DD-PBE0": -217.0, "r²SCAN": -221.0, "PBEsol": -159.0}], "agreement": {"margin": 1.0, "all methods": {"on_each_member's_sign": {"agree": 4, "disagree": 0}, "on_each_pair's_order": {"agree": 6, "disagree": 0}}, "DD-PBE0 against HSE06": {"on_each_member's_sign": {"agree": 4, "disagree": 0}, "on_each_pair's_order": {"agree": 6, "disagree": 0}, "mean_difference": 5.0, "mean_absolute_difference_as_percent_of_the_mean_size": 2.1, "mean_absolute_difference_in_changes_between_members_as_percent_of_their_mean_size": 0.0}, "r²SCAN against HSE06": {"on_each_member's_sign": {"agree": 4, "disagree": 0}, "on_each_pair's_order": {"agree": 6, "disagree": 0}, "mean_difference": -11.0, "mean_absolute_difference_as_percent_of_the_mean_size": 4.7, "mean_absolute_difference_in_changes_between_members_as_percent_of_their_mean_size": 37.8}, "PBEsol against HSE06": {"on_each_member's_sign": {"agree": 4, "disagree": 0}, "on_each_pair's_order": {"agree": 6, "disagree": 0}, "mean_difference": 64.0, "mean_absolute_difference_as_percent_of_the_mean_size": 26.3, "mean_absolute_difference_in_changes_between_members_as_percent_of_their_mean_size": 31.7}}}]}